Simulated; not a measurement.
{"series": "The (11-20) films of Cu2Al3 (D513)", "what_changes": "the thickness", "about": "These values are gathered from the members' own records, and the series may have further members that aren't given here. A pair of members is compared in the methods that have both. The methods disagree on it if two put it in opposite orders, each by more than any stated margin, and it's otherwise too close to tell if one is within that margin. Signs are counted likewise. A percentage is null where the mean size is within the margin. Agreement between methods doesn't show that they're right.", "quantities": [{"quantity": "the ballistic conductance per area along [0001], in 1/(fΩ m²)", "methods_and_checks": ["Plane-wave DFT in VASP, for perfect, free-standing cuts through the crystal, relaxed in r²SCAN in their shortest repeat, and scaled to each other method's lattice. Sizes are nominal. The ballistic conductance counts the open channels at 300 K, and isn't a resistivity. It hasn't been checked against measurements."], "members": [{"member": "0.20 nm, of Al3Cu2", "r²SCAN": 1.35, "PBEsol": 1.41, "RPBE": 1.32}, {"member": "0.41 nm, of Al6Cu4", "r²SCAN": 0.681, "PBEsol": 0.711, "RPBE": 0.666}, {"member": "0.61 nm, of Al9Cu6", "r²SCAN": 0.555, "PBEsol": 0.559, "RPBE": 0.524}, {"member": "0.82 nm, of Al12Cu8", "r²SCAN": 0.489, "PBEsol": 0.532, "RPBE": 0.529}, {"member": "1.23 nm, of Al18Cu12", "r²SCAN": 0.504, "PBEsol": 0.527, "RPBE": 0.524}, {"member": "1.43 nm, of Al21Cu14", "r²SCAN": 0.47, "PBEsol": 0.488, "RPBE": 0.496}], "agreement": {"margin": 0.02, "all methods": {"on_each_member's_sign": {"agree": 6, "disagree": 0}, "on_each_pair's_order": {"agree": 11, "disagree": 0, "too_close_to_tell": 4}}, "PBEsol against r²SCAN": {"on_each_member's_sign": {"agree": 6, "disagree": 0}, "on_each_pair's_order": {"agree": 13, "disagree": 0, "too_close_to_tell": 2}, "mean_difference": 0.0297, "mean_absolute_difference_as_percent_of_the_mean_size": 4.4, "mean_absolute_difference_in_changes_between_members_as_percent_of_their_mean_size": 7.2}, "RPBE against r²SCAN": {"on_each_member's_sign": {"agree": 6, "disagree": 0}, "on_each_pair's_order": {"agree": 11, "disagree": 0, "too_close_to_tell": 4}, "mean_difference": 0.00167, "mean_absolute_difference_as_percent_of_the_mean_size": 4.0, "mean_absolute_difference_in_changes_between_members_as_percent_of_their_mean_size": 11.1}}}, {"quantity": "the ballistic conductance per area along [1-100], in 1/(fΩ m²)", "methods_and_checks": ["Plane-wave DFT in VASP, for perfect, free-standing cuts through the crystal, relaxed in r²SCAN in their shortest repeat, and scaled to each other method's lattice. Sizes are nominal. The ballistic conductance counts the open channels at 300 K, and isn't a resistivity. It hasn't been checked against measurements."], "members": [{"member": "0.20 nm, of Al3Cu2", "r²SCAN": 0.959, "PBEsol": 0.997, "RPBE": 0.941}, {"member": "0.41 nm, of Al6Cu4", "r²SCAN": 0.753, "PBEsol": 0.791, "RPBE": 0.744}, {"member": "0.61 nm, of Al9Cu6", "r²SCAN": 0.741, "PBEsol": 0.748, "RPBE": 0.71}, {"member": "0.82 nm, of Al12Cu8", "r²SCAN": 0.56, "PBEsol": 0.599, "RPBE": 0.586}, {"member": "1.23 nm, of Al18Cu12", "r²SCAN": 0.46, "PBEsol": 0.48, "RPBE": 0.501}, {"member": "1.43 nm, of Al21Cu14", "r²SCAN": 0.478, "PBEsol": 0.493, "RPBE": 0.497}], "agreement": {"margin": 0.02, "all methods": {"on_each_member's_sign": {"agree": 6, "disagree": 0}, "on_each_pair's_order": {"agree": 13, "disagree": 0, "too_close_to_tell": 2}}, "PBEsol against r²SCAN": {"on_each_member's_sign": {"agree": 6, "disagree": 0}, "on_each_pair's_order": {"agree": 13, "disagree": 0, "too_close_to_tell": 2}, "mean_difference": 0.0262, "mean_absolute_difference_as_percent_of_the_mean_size": 4.0, "mean_absolute_difference_in_changes_between_members_as_percent_of_their_mean_size": 7.1}, "RPBE against r²SCAN": {"on_each_member's_sign": {"agree": 6, "disagree": 0}, "on_each_pair's_order": {"agree": 13, "disagree": 0, "too_close_to_tell": 2}, "mean_difference": 0.00467, "mean_absolute_difference_as_percent_of_the_mean_size": 3.6, "mean_absolute_difference_in_changes_between_members_as_percent_of_their_mean_size": 14.9}}}, {"quantity": "the excess energy over the bulk and any surplus element, for the nominal surface, as a mean of both faces, in J/m²", "methods_and_checks": ["Plane-wave DFT in VASP, for perfect, free-standing cuts through the crystal, relaxed in r²SCAN in their shortest repeat, and scaled to each other method's lattice. Sizes are nominal. The ballistic conductance counts the open channels at 300 K, and isn't a resistivity. It hasn't been checked against measurements."], "members": [{"member": "0.20 nm, of Al3Cu2", "r²SCAN": 1.21, "PBEsol": 1.24, "RPBE": 0.93}, {"member": "0.41 nm, of Al6Cu4", "r²SCAN": 1.13, "PBEsol": 1.17, "RPBE": 0.86}, {"member": "0.61 nm, of Al9Cu6", "r²SCAN": 1.13, "PBEsol": 1.15, "RPBE": 0.86}, {"member": "0.82 nm, of Al12Cu8", "r²SCAN": 1.1, "PBEsol": 1.12, "RPBE": 0.83}, {"member": "1.23 nm, of Al18Cu12", "r²SCAN": 1.08, "PBEsol": 1.1, "RPBE": 0.82}, {"member": "1.43 nm, of Al21Cu14", "r²SCAN": 1.08, "PBEsol": 1.1, "RPBE": 0.81}], "agreement": {"margin": 0.03, "all methods": {"on_each_member's_sign": {"agree": 6, "disagree": 0}, "on_each_pair's_order": {"agree": 9, "disagree": 0, "too_close_to_tell": 6}}, "PBEsol against r²SCAN": {"on_each_member's_sign": {"agree": 6, "disagree": 0}, "on_each_pair's_order": {"agree": 9, "disagree": 0, "too_close_to_tell": 6}, "mean_difference": 0.025, "mean_absolute_difference_as_percent_of_the_mean_size": 2.2, "mean_absolute_difference_in_changes_between_members_as_percent_of_their_mean_size": 15.7}, "RPBE against r²SCAN": {"on_each_member's_sign": {"agree": 6, "disagree": 0}, "on_each_pair's_order": {"agree": 9, "disagree": 0, "too_close_to_tell": 6}, "mean_difference": -0.27, "mean_absolute_difference_as_percent_of_the_mean_size": 24.1, "mean_absolute_difference_in_changes_between_members_as_percent_of_their_mean_size": 12.0}}}]}